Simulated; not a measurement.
{"film": "amorphous In–Ti oxide (In:Ti = 5:1)", "defect": "one H in an oxygen vacancy", "series": "Single H atoms in oxygen vacancies in amorphous In–Ti oxide (In:Ti = 5:1), from site to site", "method": "Plane-wave PAW DFT in our DFT code, at the one k-point (¼, ¼, ¼) and at the film's own fixed lattice. r²SCAN found the structures, with the middle of a smooth cutoff at 330 eV in the searches and then at 540 eV. HSE06, DD-PBE0 and HISS are single points at those structures, at 510 eV. DD-PBE0 has 1/ε∞ = 0.24 of exact exchange, by the film's calculated ε∞, and HISS is a double range-separated hybrid. An even number of electrons was relaxed without spin, and then tested for a lower magnetic state in r²SCAN, but in the hybrids' single points only at saddles with a narrow gap, and where Ti has about a fifth or more of r²SCAN's highest filled level. \"HSE06, relaxed\" is no single point, but has each structure converged again in HSE06. At each charge DFT relaxed starting structures about the site, and for a full shell that stayed there a learned potential proposed more. The lowest form at the site was taken, which needn't be the lowest in the cell. Where hops were searched, it then settled, step by step, into any lower minimum that it reaches with its electrons kept, either over less than 0.2 eV or, if that minimum is no hop away, by a way no higher than its lowest hop. Values are for the settled form unless they say otherwise. No search was made for single electrons on one or two Ti ions, which r²SCAN may not hold. Only forms with the H on metal were searched, and a hydroxyl beside trapped electrons may lie lower, as one did by 1.1 eV in r²SCAN in a cell of amorphous SnO₂. Further electrons count as the defect's if a metal within 4.2 Å of the H has a good share of them, so their trap may be a new bond beside it. Some starts at −1 moved metals, an O or the H by 1 to 3 Å to make room for one, and how fast such a form arises is unknown. The learned potential followed up only the first round of those starts, and only where that gave a new or lower form. A hop moves an O or H by over 1.5 Å to another site, or changes what an H is bonded to. It keeps any trapped electrons at every minimum and saddle on its way, and in r²SCAN has a barrier back of at least 0.15 eV. Its barrier is r²SCAN's highest saddle over the start, with no zero-point energy or correction for images. Where it has several, those within 0.1 eV of that one were tested too, and some lower ones, as where its prefactor is large. Its rate adds the waiting time over any of them that lengthens the wait by a quarter or more in some method. An untested one may still be the slowest. A rate is along that one way, and counts no time in any minimum but the start. A hop's end may fall further. A single hop may be undone, so these aren't the activation energies of diffusion. Climbing-image nudged elastic bands (NEBs) ran towards the likeliest neighbouring minima. A saddle was sought at each hump, and any that converged was relaxed down both sides, until saddles, or NEBs with no hump, joined the two ends, or a few rounds had run. The lowest hops found are given, with each sort of end in turn. Rates are from harmonic transition-state theory with quantum modes and no thermal expansion, times Skodje and Truhlar's tunnelling factor for a parabolic barrier. A prefactor is one saddle's rate divided by exp(−barrier/kT), so it includes the zero-point energy, which the barrier leaves out. Every method's rate has r²SCAN's prefactor, in which any other mode within 15 cm⁻¹ of zero counts as 15. The modes are the whole cell's, at the lower cutoff. Structures and charges are r²SCAN's. A metal counts as bonded to O and to H within 2.65 and 2.45 Å for In and 2.55 and 2.3 Å for Ti. A bond to O is broken or made if it passes that by 0.15 Å on both sides. Coordinates are in Å from the O, the vacant site, the H or the middle of two H.", "film's_making": "The film is modelled by 6 cubic and periodic cells of 155 atoms, with no surface and no hydrogen of their own. They're fully oxidised (In at +3, Ti at +4), so no cation dopes them, and they have no carriers. A learned potential cooled each from a melt, at 30 K/ps from 1,900 to 700 K, at no pressure. Its cations began mixed at random, and cells so small can't show whether they would separate. 1 more of this film's cells was dropped for beginning to crystallise. r²SCAN relaxed the cells to zero pressure, though a cube keeps a shear stress, mostly of 1 to 2 GPa, and aged them: it put a vacancy (neutral, and +2) or a proton at each O, or a hydride beside each metal atom, relaxed, undid that and relaxed again, and kept forms that were over 0.04 eV lower with no O–O or metal–metal bond. A wider search can still find lower ones. A sputtered or ALD film isn't made so, and its structure may differ.", "known_errors": "A random sample of defects was repeated, across some tens of amorphous oxides of In or Sn with various other cations. At the same structures, 55 r²SCAN barriers differed in VASP by 0.04 eV (root mean square; 5% of their mean). Against the RPA at the same structures, 227 barriers differed by 14% of their mean in r²SCAN, 8% in HSE06, 7% in DD-PBE0 and 18% in HISS (root mean squares). On average r²SCAN's were 7% lower, and HISS's 7% higher. The following tests are of the same methods in amorphous In–Ga–Zn oxides, and not in this film. At 34 sites r²SCAN's search was repeated with twice the effort and another seed. Of their 50 lowest barriers, 37 stayed within 0.05 eV. The rest moved by a median of 24%, and three several-fold, mostly as the defect began in another form. At the full cutoff and with opposite finite differences, 12 hops' r²SCAN prefactors moved by 0.08 of a decade (root mean square; 20%), but the harmonic approximation itself wasn't tested. Converged again in cells eight times as large, in r²SCAN at the lower cutoff, 61 barriers moved by 0.10 eV (root mean square; 12% of their mean), and most where the defect rearranges the film widely. Nine more had saddles whose filled level lay over r²SCAN's conduction edge or within 0.3 eV of it, and at least four of those ionised. Even with their electrons kept at the defect, the nine fell by 25% on average (17% in HSE06 at those structures), and two by over 75%.", "lab_check": "Nothing that this method gives for defects in this film has been checked against measurements. Against six measured amorphous oxides with Sn or Mg, HSE06's gaps were on average 31% too narrow, and HISS's and DD-PBE0's 12 and 15% off (root mean squares). What follows is of the same method in oxides of In, Ga and Zn alone. We found no measured barrier or rate that is known to be this defect's, so these values are unchecked. Models of films' anneals and transistors' drift that were built on like calculations have missed their tests against measurements.", "cell": {"atoms": "In50 Ti10 O95", "side_Å": 12.68, "film's_density_g/cm³": 6.37}, "site": "cell 6, site 62 (In4), an O that was chosen at random, apart from its cell's others", "charges": [{"charge": "+1", "start": {"vacant_O_site_in_the_perfect_film": {"its_metals_(and_how_many_O_each_has)": "In at 2.11 Å (6 O), In at 2.15 Å (6 O), In at 2.19 Å (6 O), In at 2.25 Å (5 O)", "Bader_charge_e": -1.27, "electron's_potential_energy_over_the_mean_at_O_eV": 0.06}, "hydrogen_is": "H on metal", "hydrogen": [{"nearest_O_Å": 2.522, "its_metals": "In at 1.95 Å (5 O), In at 2.05 Å (5 O)", "Bader_charge_e": -0.47}]}, "search": "36 relaxations at neighbouring places, 29 NEBs and 41 saddles", "hops": [{"hop": "from H on metal to a hydroxyl", "saddles_on_the_way": 2, "H_moves_Å": [2.16], "film's_change": {"furthest_move": "In by 1.76 Å", "move_over_0.5_Å": "1 In", "bonds_broken": "3 In–O", "bonds_made": "2 In–O"}, "saddle": {"its_unstable_mode_moves_most": "H", "hydrogen": [{"nearest_O_Å": 1.485, "its_metals": "In at 1.82 Å (4 O)", "Bader_charge_e": -0.03}], "atoms_within_3.5_Å_of_the_moving_H_xyz": "H 0.00 0.00 0.00; O 0.36 -1.11 -0.92; In -1.25 0.99 0.89; In 2.39 -0.74 -0.31; O 0.17 -1.99 1.77; In -1.06 -2.46 0.00; In 1.04 -0.29 2.68; O -2.99 0.32 -0.29; In 0.64 -0.89 -3.03; O -1.13 0.24 -3.08; O 1.12 2.53 -1.83; O 3.21 1.14 -0.34; O -1.95 2.82 -0.01; O 2.75 -1.20 1.72; O 2.00 1.70 2.31", "imaginary_wavenumber_cm⁻¹": 857}, "end": {"hydrogen_is": "a hydroxyl", "hydrogen": [{"nearest_O_Å": 0.976, "next_O_Å": 2.28, "between_those_O_Å": 2.76, "nearest_O's_metals": "In at 2.21 Å (5 O), In at 2.22 Å (5 O), In at 2.31 Å (6 O)", "Bader_charge_e": 0.56}], "trapped_electrons": {"of_the_highest_filled_level": "In with 4 O has 25% (and gains 0.84 e), In with 5 O has 9% (and gains 0.29 e)", "closest_of_those_metals": "In–In at 2.88 Å, against 3.92 in the perfect film"}}, "end_over_the_start_eV": {"r²SCAN": 0.03, "HSE06": -0.12, "DD-PBE0": -0.11, "HISS": -0.03, "HSE06, relaxed": -0.12}, "barrier_eV": {"r²SCAN": 0.81, "HSE06": 0.77, "DD-PBE0": 0.77, "HISS": 0.86, "HSE06, relaxed": 0.76}, "barrier's_range_across_methods": {"eV": 0.09, "percent_of_their_mean": 12}, "zero-point_change_eV": -0.03, "rates": {"100 °C": {"prefactor_THz": 31.0, "log10_of_the_rate_per_second": {"r²SCAN": 2.5, "HSE06": 3.1, "DD-PBE0": 3.0, "HISS": 1.9, "HSE06, relaxed": 3.2}, "range_in_decades": 1.3, "H's_rate_over_D's": 2.0}, "250 °C": {"prefactor_THz": 21.0, "log10_of_the_rate_per_second": {"r²SCAN": 5.5, "HSE06": 5.9, "DD-PBE0": 5.9, "HISS": 5.1, "HSE06, relaxed": 6.0}, "range_in_decades": 0.9, "H's_rate_over_D's": 1.6}, "400 °C": {"prefactor_THz": 18.0, "log10_of_the_rate_per_second": {"r²SCAN": 7.2, "HSE06": 7.5, "DD-PBE0": 7.5, "HISS": 6.8, "HSE06, relaxed": 7.5}, "range_in_decades": 0.7, "H's_rate_over_D's": 1.5}}}, {"hop": "from H on metal to a hydroxyl", "saddles_on_the_way": 1, "H_moves_Å": [2.51], "film's_change": {"furthest_move": "In by 1.53 Å", "move_over_0.5_Å": "1 In and 1 O", "bonds_broken": "2 In–O", "bonds_made": "1 In–O"}, "saddle": {"its_unstable_mode_moves_most": "H", "hydrogen": [{"nearest_O_Å": 1.486, "its_metals": "In at 2.00 Å (4 O), In at 2.29 Å (5 O)", "Bader_charge_e": -0.11}], "atoms_within_3.5_Å_of_the_moving_H_xyz": "H 0.00 0.00 0.00; O -0.45 1.14 0.84; In -0.50 -0.51 -1.86; In 1.11 -1.61 1.19; O 2.28 0.31 1.05; O -1.62 1.34 -1.52; Ti -1.01 2.59 -0.11; In -1.90 0.44 2.24; O -0.15 -1.16 2.80; In 2.69 1.32 -0.79; O 1.18 2.70 -1.08; O -2.49 -1.41 1.35; O -2.58 -1.22 -1.77; O 0.44 -2.46 -2.31; O 0.84 0.69 -3.23; O 0.36 -3.45 0.36", "imaginary_wavenumber_cm⁻¹": 1267}, "end": {"hydrogen_is": "a hydroxyl", "hydrogen": [{"nearest_O_Å": 0.99, "next_O_Å": 1.71, "between_those_O_Å": 2.68, "nearest_O's_metals": "Ti at 1.95 Å (6 O), In at 2.19 Å (6 O)", "Bader_charge_e": 0.64}], "trapped_electrons": {"of_the_highest_filled_level": "In with 3 O has 27% (and gains 0.84 e), In with 5 O has 9% (and gains 0.30 e)", "closest_of_those_metals": "In–In at 2.90 Å, against 3.92 in the perfect film"}}, "end_over_the_start_eV": {"r²SCAN": -0.7, "HSE06": -0.79, "DD-PBE0": -0.79, "HISS": -0.64, "HSE06, relaxed": -0.78}, "barrier_eV": {"r²SCAN": 0.83, "HSE06": 0.89, "DD-PBE0": 0.89, "HISS": 1.09, "HSE06, relaxed": 0.89}, "barrier's_range_across_methods": {"eV": 0.26, "percent_of_their_mean": 28}, "zero-point_change_eV": -0.07, "rates": {"100 °C": {"prefactor_THz": 620.0, "log10_of_the_rate_per_second": {"r²SCAN": 3.6, "HSE06": 2.8, "DD-PBE0": 2.7, "HISS": 0.1, "HSE06, relaxed": 2.8}, "range_in_decades": 3.5, "H's_rate_over_D's": 3.3}, "250 °C": {"prefactor_THz": 220.0, "log10_of_the_rate_per_second": {"r²SCAN": 6.4, "HSE06": 5.8, "DD-PBE0": 5.8, "HISS": 3.8, "HSE06, relaxed": 5.8}, "range_in_decades": 2.5, "H's_rate_over_D's": 2.0}, "400 °C": {"prefactor_THz": 160.0, "log10_of_the_rate_per_second": {"r²SCAN": 8.0, "HSE06": 7.5, "DD-PBE0": 7.5, "HISS": 6.0, "HSE06, relaxed": 7.5}, "range_in_decades": 2.0, "H's_rate_over_D's": 1.7}}}, {"hop": "H moves among the metals", "saddles_on_the_way": 1, "H_moves_Å": [4.09], "film's_change": {"furthest_move": "O by 0.49 Å"}, "saddle": {"its_unstable_mode_moves_most": "H", "hydrogen": [{"nearest_O_Å": 2.198, "its_metals": "In at 1.78 Å (4 O), In at 2.28 Å (5 O)", "Bader_charge_e": -0.35}], "atoms_within_3.5_Å_of_the_moving_H_xyz": "H 0.00 0.00 0.00; In 1.46 0.98 0.26; O 1.00 -1.34 -1.42; In 0.18 -2.22 0.48; O 0.14 1.70 1.79; In -1.61 0.35 1.93; O -2.22 1.29 0.14; O -0.59 -1.49 2.29; In -0.60 -1.33 -2.72; O -1.07 -2.86 -1.04; O 3.19 0.03 -0.79; O -2.59 -1.09 -1.88; O 2.25 -2.32 1.03", "imaginary_wavenumber_cm⁻¹": 195}, "end": {"hydrogen_is": "H on metal", "hydrogen": [{"nearest_O_Å": 2.481, "its_metals": "In at 1.84 Å (5 O), In at 1.85 Å (6 O)", "Bader_charge_e": -0.42}]}, "end_over_the_start_eV": {"r²SCAN": 1.42, "HSE06": 1.41, "DD-PBE0": 1.42, "HISS": 1.44, "HSE06, relaxed": 1.38}, "barrier_eV": {"r²SCAN": 2.0, "HSE06": 1.92, "DD-PBE0": 1.92, "HISS": 1.93, "HSE06, relaxed": 1.91}, "barrier's_range_across_methods": {"eV": 0.09, "percent_of_their_mean": 5}, "zero-point_change_eV": 0.02, "rates": {"100 °C": {"prefactor_THz": 5.3, "log10_of_the_rate_per_second": {"r²SCAN": -14.3, "HSE06": -13.1, "DD-PBE0": -13.3, "HISS": -13.4, "HSE06, relaxed": -13.1}, "range_in_decades": 1.2, "H's_rate_over_D's": 1.1}, "250 °C": {"prefactor_THz": 6.4, "log10_of_the_rate_per_second": {"r²SCAN": -6.5, "HSE06": -5.6, "DD-PBE0": -5.7, "HISS": -5.8, "HSE06, relaxed": -5.6}, "range_in_decades": 0.9, "H's_rate_over_D's": 1.1}, "400 °C": {"prefactor_THz": 7.0, "log10_of_the_rate_per_second": {"r²SCAN": -2.1, "HSE06": -1.5, "DD-PBE0": -1.6, "HISS": -1.6, "HSE06, relaxed": -1.5}, "range_in_decades": 0.7, "H's_rate_over_D's": 1.1}}}]}], "note_on_the_runs": "A run of rough relaxations has up to four, with the time of all and the steps of the longest.", "run_times": ["rough r²SCAN relaxations of a search, in our DFT code, 9 runs (155 atoms): 437 to 1,979 s each on 4 vCPUs (AMD EPYC, Intel Xeon).", "rough r²SCAN bands, with their saddles and descents, in our DFT code, 29 runs (155 atoms): 622 to 7,455 s each on 4 vCPUs (AMD EPYC, Intel Xeon).", "r²SCAN saddle search and single point, in our DFT code, 3 runs (155 atoms): 273 to 377 s each on 8 vCPUs (AMD EPYC, Intel Xeon).", "single points in HSE06, DD-PBE0, HISS, with the search for lower states, in our DFT code, 6 runs (155 atoms): 41 to 93 s each on one H100.", "HSE06 saddle search and single point, in our DFT code, 3 runs (155 atoms): 29 to 39 s each on one H100.", "r²SCAN relaxation and single point, in our DFT code, 3 runs (155 atoms): 241 to 285 s each on 8 vCPUs (AMD EPYC).", "HSE06 relaxation and single point, in our DFT code, 3 runs (155 atoms): 22 to 35 s each on one H100.", "the whole cell's rough r²SCAN force constants, by finite differences, in our DFT code, 4 runs (155 atoms): 151 to 241 s each on one H100."]}